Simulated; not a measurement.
{"property": "nucleation of a metal on a surface: a small cluster, flat against heaped", "metal": "In", "atoms": 3, "substrate": "W(110)", "series": ["In clusters on W(110), by the number of atoms", "Clusters of 3 atoms on W(110), by the metal", "Clusters of 3 In atoms, by the substrate"], "slab": "The slab was cut from the bulk crystal, and its lowest 48 atoms are held. Its cell has 96 atoms.", "method": "Plane-wave PAW DFT, with a dipole correction, a 3×3 k-mesh and 0.15 eV of Gaussian smearing, from which the energies are extrapolated to none. r²SCAN+rVV10 (cutoff 450 eV) chose the structures. RPBE (420 eV) and PBEsol (420 eV) relaxed those again wherever they give a value, with no wider search. Each of these has its own lattice constant. In the DFT code each final energy had a search for lower electronic states with collinear spins, which doesn't try every magnetic order. There is no spin–orbit, zero-point or thermal term, and no vibrations were calculated. The free atom is in each method's lowest state, which needn't be the real atom's.", "search": "The learned potentials PET-MAD-S v1.6.0 and PET-OMat-S v1.0.0 (with D3) relaxed 200 random, grown and altered starts, and any that split or came within 4.3 Å of its periodic image was dropped. r²SCAN+rVV10 at 450 eV on a 2×2 k-mesh shifted off Γ began to relax 11 of their low structures, and went on with 6, of which 3 had the full settings. A potential also chose some of the relaxations' steps, but every structure here ends on DFT's own forces (at most 0.06 eV/Å, or 0.08 in the other relaxed methods).", "definitions": "A cluster is heaped if an atom sits on top of others, or stands over 1.2 Å above one and clearly further from the slab, so an upright one counts. Any other is called flat, and can be tilted, puckered or even three-dimensional. Either may be a saddle. One under which a bond of the slab has parted counts apart, as reacted. Reactions, alloying and defects weren't searched for. But for their difference, the energies are of the lower of flat and heaped, and a positive binding is a gain.", "known_errors": "This method missed our own marks against measurements. In r²SCAN+rVV10, dimers' binding on metals had a median error of 47% (0.09 eV; always guessing the measured median gives 34%), too strong in 6 of 14, with the right sign in 10 of 11 changes over 0.1 eV. Lone atoms' binding, nearly all on metals, had a median error of 26% (0.53 eV; always guessing the measured median gives 15%), too strong in 21 of 26, with the right sign in 48 of 62 changes over 0.1 eV. Whether the flat cluster of six is the lower gave the observed wetting in 50 of 59 pairs, and wrongly said 'wets' in 9 and 'does not wet' in 0, while guessing that metals alone are wetted gets 50. No nitride, silica or passivated face was among these. A search of twice the effort from another seed, on 25 random pairs of this sort, ended over 0.1 eV lower for 8 of 129 structures and as much higher for 1 (by at most 1.2 eV, or 11% of that one's binding against free atoms). It found 6 forms that the first hadn't, and missed 3. With a denser mesh (and a metal one layer thicker) or a wider sheet, the binding per atom of 12 clusters of four against free atoms moved by at most 0.09 eV (2%). Heaped less flat moved by at most 0.11 eV (10% of its mean size), but for one case whose new search missed the lowest heap, by 2.0 eV.", "energies_eV": {"heaped less flat, for the whole cluster (positive if flat is lower)": {"r²SCAN+rVV10": 1.36, "RPBE": 0.95, "PBEsol": 1.34}, "binding per atom, against lone adatoms": {"r²SCAN+rVV10": 0.16, "RPBE": 0.1, "PBEsol": 0.18}, "binding of the last atom, against a lone adatom": {"r²SCAN+rVV10": 0.28, "RPBE": 0.17, "PBEsol": 0.29}, "binding per atom, against free atoms": {"r²SCAN+rVV10": 3.51, "RPBE": 2.65, "PBEsol": 3.49}}, "agreement_on_the_sign": {"heaped less flat, for the whole cluster (positive if flat is lower)": "all 3 methods agree", "binding per atom, against lone adatoms": "all 3 methods agree"}, "structures_in_r²SCAN+rVV10": {"surface_cell_ang": [[10.95, -7.74], [7.3, 10.33]], "flat": {"shape": "planar", "raised_atoms": 0, "distances_between_neighbours_ang": [3.02, 3.02, 3.29], "each_atom's_nearest_in_the_slab_ang": ["W 2.89, W 2.89, W 3.00", "W 2.79, W 2.88, W 3.17", "W 2.79, W 2.88, W 3.17"], "heights_over_the_clean_slab's_highest_atom_but_H_ang": [2.37, 2.32, 2.32], "largest_move_of_a_slab_atom_but_H_ang": 0.08, "bader_charge_e": 0.13, "atoms'_Hirshfeld_moments_muB": [0.0, 0.0, 0.0], "moment_of_the_cell_muB": 0.0, "work_function_eV": 4.7, "binding_within_the_cluster_lifted_off_and_frozen_eV": 3.12, "binding_of_that_frozen_cluster_to_the_slab_eV": 7.41, "distance_to_its_periodic_image_ang": 9.4, "atoms_from_its_middle_ang": ["In 1.38 -0.97 0.03", "In 0.26 1.83 -0.02", "In -1.64 -0.86 -0.02"], "nearest_slab_atoms_ang": ["W 1.13 3.15 -2.32", "W -2.59 -2.11 -2.32", "W -0.72 0.51 -2.38", "W 2.05 0.57 -2.31", "W 0.14 -2.13 -2.31", "W 2.92 -2.07 -2.29", "W -1.63 3.11 -2.30", "W -3.47 0.50 -2.30"]}, "heaped": {"shape": "planar", "raised_atoms": 1, "distances_between_neighbours_ang": [2.87, 2.87, 3.56], "each_atom's_nearest_in_the_slab_ang": ["W 2.73, W 2.87", "W 2.73, W 2.87", "W 4.50"], "heights_over_the_clean_slab's_highest_atom_but_H_ang": [2.29, 2.29, 4.54], "largest_move_of_a_slab_atom_but_H_ang": 0.08, "bader_charge_e": 0.21, "atoms'_Hirshfeld_moments_muB": [0.0, 0.0, 0.0], "moment_of_the_cell_muB": 0.0, "work_function_eV": 4.42, "binding_within_the_cluster_lifted_off_and_frozen_eV": 3.16, "binding_of_that_frozen_cluster_to_the_slab_eV": 6.02, "distance_to_its_periodic_image_ang": 9.1, "atoms_from_its_middle_ang": ["In 1.02 1.46 -0.75", "In -1.04 -1.45 -0.75", "In 0.02 -0.02 1.50"], "nearest_slab_atoms_ang": ["W -1.89 -2.64 -3.06", "W 1.86 2.66 -3.06", "W -0.01 0.01 -3.00", "W 0.90 -2.59 -3.01", "W 2.74 0.01 -3.01", "W -0.93 2.61 -3.01", "W -2.77 0.00 -3.01"]}}, "lone_adatom": {"binding_against_the_free_atom_eV": {"r²SCAN+rVV10": 3.35, "RPBE": 2.55, "PBEsol": 3.31}, "in_r²SCAN+rVV10": {"each_atom's_nearest_in_the_slab_ang": ["W 2.80, W 2.80, W 3.15, W 3.16"], "heights_over_the_clean_slab's_highest_atom_but_H_ang": [2.26], "largest_move_of_a_slab_atom_but_H_ang": 0.06, "bader_charge_e": 0.12, "atoms'_Hirshfeld_moments_muB": [0.0], "moment_of_the_cell_muB": 0.0, "work_function_eV": 4.8}}, "free_atom's_unpaired_electrons": {"r²SCAN+rVV10": 1.0, "RPBE": 1.0, "PBEsol": 1.0}, "clean_slab_in_r²SCAN+rVV10": {"work_function_eV": 4.98}, "other_runs": "Those of the lone adatom, the clean slab and the other references are in this pair's record of two atoms, and each smaller cluster's in its own.", "run_times": ["search for a cluster's structures on the learned potential PET-MAD-S v1.6.0 (99 atoms): 172 s on 8 vCPUs (Intel Xeon).", "search for a cluster's structures on the learned potential PET-OMat-S v1.0.0 (99 atoms): 191 s on 8 vCPUs (Intel Xeon).", "r²SCAN+rVV10 points of a first look at a cluster (first steps chosen on PET-MAD-S v1.6.0, corrected to them), in the DFT code, 4 runs (99 atoms): 321 to 511 s each on 8 vCPUs (AMD EPYC 9755, Intel Xeon).", "r²SCAN+rVV10 points of a first look at a cluster (first steps chosen on PET-OMat-S v1.0.0, corrected to them), in the DFT code, 7 runs (99 atoms): 169 to 373 s each on 8 vCPUs (AMD EPYC, AMD EPYC 9755, Intel Xeon).", "r²SCAN+rVV10 points that relax a cluster (first steps chosen on PET-OMat-S v1.0.0, corrected to them), in the DFT code, 3 runs (99 atoms): 206 to 525 s each on 8 vCPUs (AMD EPYC, AMD EPYC 9755, Intel Xeon).", "r²SCAN+rVV10 points that relax a cluster (first steps chosen on PET-MAD-S v1.6.0, corrected to them), in the DFT code (99 atoms): 1,180 s on 8 vCPUs (Intel Xeon).", "r²SCAN+rVV10 points that relax a cluster, with the search for lower states (first steps chosen on PET-MAD-S v1.6.0, corrected to them), in the DFT code, 2 runs (99 atoms): 1,185 to 1,204 s each on 32 vCPUs (AMD EPYC 9755).", "r²SCAN+rVV10 points that relax a cluster, with the search for lower states (first steps chosen on PET-OMat-S v1.0.0, corrected to them), in the DFT code (99 atoms): 1,038 s on 32 vCPUs (AMD EPYC 9755).", "RPBE points that relax a cluster, with the search for lower states (first steps chosen on PET-MAD-S v1.6.0, corrected to them), in the DFT code, 2 runs (99 atoms): 279 to 465 s each on 32 vCPUs (AMD EPYC 9755, Intel Xeon).", "PBEsol points that relax a cluster, with the search for lower states (first steps chosen on PET-MAD-S v1.6.0, corrected to them), in the DFT code, 2 runs (99 atoms): 389 to 411 s each on 32 vCPUs (AMD EPYC 9755).", "r²SCAN+rVV10 single points of a cluster lifted off its slab, with the search for lower states, in the DFT code, 2 runs (3 atoms): 111 to 139 s each on 8 vCPUs (AMD EPYC)."]}